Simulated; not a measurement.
{"material": "Cmcm SnSe(010) on Pmc2₁ ScAlN₂(010) [wurtzite (10-10)]", "family": "junctions of semiconductors and insulators", "design": {"substrate": "ScAlN2", "film": "SnSe Cmcm", "fit": 1}, "method": "One abrupt interface between two stoichiometric slabs in vacuum, at 0 K, with the film strained to the substrate. Indices are on the axes of each space group's standard setting. Each crystal was relaxed beforehand in r²SCAN+rVV10 in VASP. The learned potential PET-MAD ranked its faces and endings, and with D3 chose the arrangement, and but for magnetic metals and some other magnets set the film's thinning and inner displacements and each slab's far face, which DFT holds as they are. r²SCAN+rVV10 in our DFT code (PAW, 480 eV, dipole correction) relaxed up to 6 Å on each side of the interface, and the same atoms of each slab alone, for up to three pairs of endings. The values are those of the pair with the highest work of separation less the cost of its two cuts, which is the potential's less what the bare slabs gain in DFT. Band edges are those of the unstrained bulk crystals in HSE06, plus any spin–orbit shift from r²SCAN in VASP, lined up by the atoms' potentials in each slab's middle, and followed to the interface along any field there.", "check_against_measurements": {"summary": "The valence offsets were compared with published measurements on 103 pairs, whatever face was measured, and the conduction offsets on 40, many of them derived from measured gaps. They were 0.91 and 0.93 eV off (root mean square). Half of the valence offsets were within 0.38 eV, but 19 missed by over 1 eV, and the worst by 3.9 eV. Sorted afterwards, those with a face that is said to be made neutral by a partly filled plane, or with a warning of a field, did no better than predicting no change, and those with a gap of over 6 eV were about 1.2 eV off. The work and the dipole are unchecked. About a fifth of the library was added after this comparison: most of its magnets, ordered alloys and semimetals, every crystal of over 24 atoms, and those with Pr, Nd or a noble gas.", "properties": {"valence offset": {"bar": "missed, with a mean error in a change of 0.92 eV, against a bar of 0.35 and 1.76 for predicting no change", "least_change_taken_as_resolved": "0.95 eV"}, "conduction offset": {"bar": "missed, with a mean error in a change of 0.70 eV, against a bar of 0.35 and 1.42 for predicting no change", "least_change_taken_as_resolved": "0.95 eV"}}}, "known_limit": "Our DFT code often warns that a k-mesh, which is shifted off Γ, lacks the crystal's symmetry. For 107 bulk crystals with that warning, the HSE06 gaps were within 0.1 eV of VASP's. Its effect on the slabs is untested.", "warnings": ["Under this face, ScAlN₂'s ordered cell has planes with unlike shares of Sc and Al, where a random alloy's are alike. So its bare levels and the values belong to this ordering and ending, and needn't be the alloy's.", "ScAlN₂ is a small ordered cell, which stands for a crystal whose mixed atoms are usually disordered. Its gap and band edges may differ from a random one's by a few tenths of an eV.", "Nothing tests how far the two crystals would react in time, or whether this interface could be grown. Other faces, endings or oxygen contents can give very different values."], "caution": "Some of these results are doubtful; see the notes after them.", "substrate": {"formula": "ScAlN2", "space_group": "Pmc2_1", "lattice_lengths_A": [3.322, 5.916, 4.934], "face": "(010)", "cells_in_the_ending": 1, "outer_planes_before_relaxing": "ScN, AlN at 1.0 Å, AlN at 2.8 Å", "on_the_relaxed_bare_face": "each element's outermost atom lies at a depth of 0.0 Å for Sc, 0.0 Å for N and 0.9 Å for Al", "hse06_gap_eV": 4.21, "r2scan_rvv10_gap_without_spin_orbit_coupling_eV": 3.37, "spin_orbit_coupling_included": false, "bare_ionisation_energy_eV": 4.51, "bare_electron_affinity_eV": 0.3}, "film": {"formula": "SnSe", "space_group": "Cmcm", "lattice_lengths_A": [4.255, 11.738, 4.228], "face": "(010)", "cells_in_the_ending": 1, "outer_planes_before_relaxing": "SnSe, SnSe at 2.8 Å", "on_the_relaxed_bare_face": "each element's outermost atom lies at a depth of 0.0 Å for Sn and 0.2 Å for Se", "note": "The lattice lengths are the unstrained crystal's, and the bare levels the strained film's.", "hse06_gap_eV": 0.49, "r2scan_rvv10_gap_without_spin_orbit_coupling_eV": 0.32, "spin_orbit_coupling_included": true, "bare_ionisation_energy_eV": 4.56, "bare_electron_affinity_eV": 4.07}, "fit": "5 cells of SnSe(010) on 6 of ScAlN₂(010), with [10-2] along [001], in 98.3 Å² and 272 atoms; the film is strained by +5.0% and +4.1% in the plane and −1.9% along its normal", "values": {"valence_offset_eV": 1.61, "conduction_offset_eV": -2.11, "work_of_separation_J_per_m2": 1.22, "shortest_distance_across_A": 2.15, "interface_dipole_eV": 1.66, "alignment": "straddling (type I), with the lower conduction edge in SnSe and the higher valence edge in SnSe"}, "standard_errors": {}, "definitions": {"valence_offset_eV": "The film's valence edge less the substrate's.", "conduction_offset_eV": "The film's conduction edge less the substrate's.", "work_of_separation_J_per_m2": "The energy to part the interface into two relaxed slabs, with the film still strained.", "shortest_distance_across_A": "The shortest distance between an atom of the substrate and one of the film.", "interface_dipole_eV": "How far joining raises the film's levels against the substrate's, from where a common vacuum level puts them."}, "search": ["the learned potential PET-MAD, with D3's dispersion, relaxed 32 placings, and has a work of separation of 1.24 J/m² for this one", "ScAlN₂ ends, before relaxing and in one cell of its face, in ScN, AlN at 1.0 Å, AlN at 2.8 Å", "SnSe ends, before relaxing and in one cell of its face, in SnSe, SnSe at 2.8 Å", "ScAlN₂'s indices are on its ordered cell's axes, and its (010) is the (10-10) face of its parent wurtzite"], "other_endings": [], "bonding": "shortest distance across 2.15 Å (Sn–N, the film's atom first); contacts within 1.17 times their covalent radii and 0.7 Å of both atoms' shortest: Sn–N 3.1 per nm² at 2.15–2.20 Å, Se–Sc 6.1 per nm² at 2.72–3.19 Å, Sn–Sc 2.0 per nm² at 3.01–3.02 Å", "structure": {"cell_A": [[0.0, 9.868, 0.0], [-9.965, 0.0, 0.0], [0.0, 0.0, 57.6]], "symbols": "Sc N Al N N Al N Sc Sc N Al N N Al N Sc Sc N Al N N Al N Sc Sc N Al N N Al N Sc Sc N Al N N Al N Sc Sc N Al N N Al N Sc Sc N Al N N Al N Sc Sc N Al N N Al N Sc Sc N Al N N Al N Sc Sc N Al N N Al N Sc Sc N Al N N Al N Sc Sc N Al N N Al N Sc Sc N Al N N Al N Sc Sc N Al N N Al N Sc Sc N Al N N Al N Sc Sc N Al N N Al N Sc Sc N Al N N Al N Sc Sc N Al N N Al N Sc Sc N Al N N Al N Sc Sc N Al N N Al N Sc Sc N Al N N Al N Sc Sc N Al N N Al N Sc Sc N Al N N Al N Sc Sc N Al N N Al N Sc Sn Se Se Sn Sn Se Se Sn Sn Se Se Sn Sn Se Se Sn Sn Se Se Sn Sn Se Se Sn Sn Se Se Sn Sn Se Se Sn Sn Se Se Sn Sn Se Se Sn Sn Se Se Sn Sn Se Se Sn Sn Se Se Sn Sn Se Se Sn Sn Se Se Sn Sn Se Se Sn Sn Se Se Sn Sn Se Se Sn Sn Se Se Sn Sn Se Se Sn", "substrate_atoms": 192, "positions_from_the_learned_potential_A": [[-6.65, 9.84, 6.56], [-6.65, 2.86, 6.59], [-4.99, 2.43, 7.42], [-4.99, 0.51, 7.57], [-4.99, 2.97, 9.24], [-4.99, 4.84, 9.36], [-6.65, 0.31, 10.26], [-6.65, 2.47, 10.31], [-6.64, 0.0, 12.38], [-6.64, 2.77, 12.43], [-4.98, 2.38, 13.35], [-4.98, 0.5, 13.47], [-4.98, 2.96, 15.12], [-4.98, 4.84, 15.24], [-6.64, 0.31, 16.17], [-6.64, 2.47, 16.22], [-6.64, 0.0, 18.29], [-6.64, 2.77, 18.34], [-4.98, 2.38, 19.27], [-4.98, 0.5, 19.39], [-4.98, 2.96, 21.04], [-4.98, 4.84, 21.16], [-6.64, 0.31, 22.09], [-6.64, 2.47, 22.13], [-6.64, 0.0, 24.19], [-6.63, 2.79, 24.26], [-4.99, 2.42, 25.22], [-4.98, 0.54, 25.23], [-5.0, 2.94, 27.09], [-4.99, 4.88, 27.19], [-6.67, 0.18, 27.81], [-6.65, 2.18, 28.13], [-6.65, 4.9, 6.56], [-6.65, 7.8, 6.59], [-4.99, 7.37, 7.42], [-4.99, 5.45, 7.57], [-4.99, 7.9, 9.24], [-4.99, 9.78, 9.36], [-6.65, 5.24, 10.26], [-6.65, 7.41, 10.31], [-6.64, 4.94, 12.38], [-6.64, 7.71, 12.43], [-4.98, 7.31, 13.35], [-4.98, 5.43, 13.47], [-4.98, 7.9, 15.12], [-4.98, 9.78, 15.24], [-6.64, 5.24, 16.17], [-6.64, 7.4, 16.22], [-6.64, 4.94, 18.29], [-6.64, 7.71, 18.34], [-4.98, 7.31, 19.27], [-4.98, 5.43, 19.39], [-4.98, 7.9, 21.04], [-4.98, 9.78, 21.16], [-6.64, 5.24, 22.09], [-6.64, 7.4, 22.13], [-6.61, 4.93, 24.19], [-6.63, 7.7, 24.27], [-4.97, 7.28, 25.2], [-4.98, 5.39, 25.37], [-4.96, 7.9, 26.96], [-4.99, 9.8, 26.97], [-6.7, 5.43, 27.98], [-6.7, 7.64, 28.01], [-3.33, 9.84, 6.56], [-3.33, 2.86, 6.59], [-1.67, 2.43, 7.42], [-1.67, 0.51, 7.57], [-1.67, 2.97, 9.24], [-1.67, 4.84, 9.36], [-3.33, 0.31, 10.26], [-3.33, 2.47, 10.31], [-3.32, 0.0, 12.38], [-3.32, 2.77, 12.43], [-1.66, 2.38, 13.35], [-1.66, 0.5, 13.47], [-1.66, 2.96, 15.12], [-1.66, 4.84, 15.24], [-3.32, 0.31, 16.17], [-3.32, 2.47, 16.22], [-3.32, 0.0, 18.29], [-3.32, 2.77, 18.34], [-1.66, 2.38, 19.27], [-1.66, 0.5, 19.39], [-1.66, 2.96, 21.04], [-1.66, 4.84, 21.16], [-3.32, 0.31, 22.09], [-3.32, 2.47, 22.13], [-3.32, 0.01, 24.19], [-3.33, 2.78, 24.26], [-1.66, 2.37, 25.14], [-1.63, 0.49, 25.25], [-1.71, 2.95, 26.9], [-1.73, 4.85, 26.98], [-3.3, 0.26, 27.83], [-3.28, 2.32, 28.06], [-3.33, 4.9, 6.56], [-3.33, 7.8, 6.59], [-1.67, 7.37, 7.42], [-1.67, 5.45, 7.57], [-1.67, 7.9, 9.24], [-1.67, 9.78, 9.36], [-3.33, 5.24, 10.26], [-3.33, 7.41, 10.31], [-3.32, 4.94, 12.38], [-3.32, 7.71, 12.43], [-1.66, 7.31, 13.35], [-1.66, 5.43, 13.47], [-1.66, 7.9, 15.12], [-1.66, 9.78, 15.24], [-3.32, 5.24, 16.17], [-3.32, 7.4, 16.22], [-3.32, 4.94, 18.29], [-3.32, 7.71, 18.34], [-1.66, 7.31, 19.27], [-1.66, 5.43, 19.39], [-1.66, 7.9, 21.04], [-1.66, 9.78, 21.16], [-3.32, 5.24, 22.09], [-3.32, 7.4, 22.13], [-3.34, 4.94, 24.2], [-3.33, 7.71, 24.27], [-1.67, 7.33, 25.19], [-1.68, 5.46, 25.24], [-1.61, 7.92, 27.0], [-1.59, 9.84, 27.04], [-3.28, 5.34, 28.01], [-3.3, 7.84, 28.11], [-0.01, 9.84, 6.56], [-0.01, 2.86, 6.59], [-8.31, 2.43, 7.42], [-8.31, 0.51, 7.57], [-8.31, 2.97, 9.24], [-8.31, 4.84, 9.36], [-0.0, 0.31, 10.26], [-0.0, 2.47, 10.31], [0.0, 0.0, 12.38], [0.0, 2.77, 12.43], [-8.3, 2.38, 13.35], [-8.3, 0.5, 13.47], [-8.3, 2.96, 15.12], [-8.3, 4.84, 15.24], [0.0, 0.31, 16.17], [0.0, 2.47, 16.22], [0.0, 0.0, 18.29], [0.0, 2.77, 18.34], [-8.3, 2.38, 19.27], [-8.3, 0.5, 19.39], [-8.3, 2.96, 21.04], [-8.3, 4.84, 21.16], [0.0, 0.31, 22.09], [0.0, 2.47, 22.13], [-9.96, 9.85, 24.17], [-9.95, 2.79, 24.26], [-8.29, 2.38, 25.18], [-8.32, 0.5, 25.25], [-8.2, 2.94, 26.98], [-8.24, 4.84, 26.97], [-9.94, 0.5, 28.0], [-0.02, 2.81, 28.01], [-0.01, 4.9, 6.56], [-0.01, 7.8, 6.59], [-8.31, 7.37, 7.42], [-8.31, 5.45, 7.57], [-8.31, 7.9, 9.24], [-8.31, 9.78, 9.36], [-0.0, 5.24, 10.26], [-0.0, 7.41, 10.31], [0.0, 4.94, 12.38], [0.0, 7.71, 12.43], [-8.3, 7.31, 13.35], [-8.3, 5.43, 13.47], [-8.3, 7.9, 15.12], [-8.3, 9.78, 15.24], [0.0, 5.24, 16.17], [0.0, 7.4, 16.22], [0.0, 4.94, 18.29], [0.0, 7.71, 18.34], [-8.3, 7.31, 19.27], [-8.3, 5.43, 19.39], [-8.3, 7.9, 21.04], [-8.3, 9.78, 21.16], [0.0, 5.24, 22.09], [0.0, 7.4, 22.13], [-0.01, 4.95, 24.18], [-0.01, 7.7, 24.24], [-8.31, 7.31, 25.15], [-8.28, 5.43, 25.22], [-8.4, 7.89, 26.92], [-8.37, 9.8, 27.02], [-9.96, 5.09, 27.8], [-9.95, 7.14, 28.02], [-9.22, 2.11, 51.04], [-2.43, 0.8, 50.83], [-9.4, 1.77, 48.38], [-2.23, 1.15, 48.17], [-1.22, 3.13, 45.2], [-0.41, 9.7, 44.96], [-1.41, 2.79, 42.53], [-0.23, 0.16, 42.29], [-9.2, 2.14, 39.44], [-2.4, 0.82, 39.21], [-9.38, 1.8, 36.77], [-2.22, 1.15, 36.54], [-0.81, 3.31, 33.45], [-4.34, 2.1, 33.42], [-1.45, 2.85, 30.42], [-0.02, 0.19, 30.14], [-3.24, 4.09, 51.04], [-6.41, 2.77, 50.83], [-3.42, 3.75, 48.38], [-6.22, 3.13, 48.17], [-5.21, 5.1, 45.2], [-4.4, 1.8, 44.96], [-5.39, 4.76, 42.53], [-4.21, 2.14, 42.29], [-3.22, 4.11, 39.44], [-6.39, 2.79, 39.21], [-3.4, 3.78, 36.77], [-6.21, 3.12, 36.54], [-4.73, 5.04, 33.69], [-8.25, 4.01, 33.16], [-5.01, 5.13, 31.0], [-4.24, 1.79, 30.88], [-7.22, 6.06, 51.04], [-0.43, 4.74, 50.83], [-7.41, 5.72, 48.38], [-0.24, 5.1, 48.17], [-9.2, 7.07, 45.2], [-8.38, 3.78, 44.96], [-9.38, 6.74, 42.53], [-8.2, 4.11, 42.29], [-7.2, 6.09, 39.44], [-0.41, 4.76, 39.21], [-7.39, 5.75, 36.77], [-0.23, 5.1, 36.54], [-8.78, 7.31, 33.42], [-2.13, 5.84, 33.35], [-8.71, 7.25, 30.43], [-7.5, 4.8, 29.93], [-1.24, 8.03, 51.04], [-4.42, 6.72, 50.83], [-1.43, 7.69, 48.38], [-4.23, 7.07, 48.17], [-3.22, 9.05, 45.2], [-2.4, 5.75, 44.96], [-3.4, 8.71, 42.53], [-2.22, 6.08, 42.29], [-1.22, 8.06, 39.44], [-4.4, 6.74, 39.21], [-1.41, 7.72, 36.77], [-4.21, 7.07, 36.54], [-2.58, 8.69, 33.6], [-6.15, 8.1, 33.37], [-3.13, 9.07, 30.9], [-2.48, 5.46, 30.0], [-5.23, 0.14, 51.04], [-8.41, 8.69, 50.83], [-5.42, 9.67, 48.38], [-8.21, 9.05, 48.17], [-7.2, 1.15, 45.2], [-6.39, 7.72, 44.96], [-7.39, 0.82, 42.53], [-6.21, 8.06, 42.29], [-5.21, 0.17, 39.44], [-8.38, 8.71, 39.21], [-5.39, 9.7, 36.77], [-8.2, 9.04, 36.54], [-7.19, 1.51, 33.56], [-0.1, 9.73, 33.44], [-7.15, 1.07, 30.82], [-5.9, 8.39, 30.83]], "relaxed_positions_A": [[-6.65, 9.84, 6.56], [-6.65, 2.86, 6.59], [-4.99, 2.43, 7.42], [-4.99, 0.51, 7.57], [-4.99, 2.97, 9.24], [-4.99, 4.84, 9.36], [-6.65, 0.31, 10.26], [-6.65, 2.47, 10.31], [-6.64, 0.0, 12.38], [-6.64, 2.77, 12.43], [-4.98, 2.38, 13.35], [-4.98, 0.5, 13.47], [-4.98, 2.96, 15.12], [-4.98, 4.84, 15.24], [-6.64, 0.31, 16.17], [-6.64, 2.47, 16.22], [-6.64, 0.0, 18.29], [-6.64, 2.77, 18.34], [-4.98, 2.38, 19.27], [-4.98, 0.5, 19.39], [-4.98, 2.96, 21.04], [-4.98, 4.84, 21.16], [-6.64, 0.31, 22.09], [-6.64, 2.47, 22.13], [-6.65, -0.0, 24.2], [-6.64, 2.79, 24.26], [-4.99, 2.41, 25.22], [-4.98, 0.53, 25.23], [-5.01, 2.93, 27.08], [-4.99, 4.86, 27.19], [-6.67, 0.2, 27.8], [-6.66, 2.2, 28.14], [-6.65, 4.9, 6.56], [-6.65, 7.8, 6.59], [-4.99, 7.37, 7.42], [-4.99, 5.45, 7.57], [-4.99, 7.9, 9.24], [-4.99, 9.78, 9.36], [-6.65, 5.24, 10.26], [-6.65, 7.41, 10.31], [-6.64, 4.94, 12.38], [-6.64, 7.71, 12.43], [-4.98, 7.31, 13.35], [-4.98, 5.43, 13.47], [-4.98, 7.9, 15.12], [-4.98, 9.78, 15.24], [-6.64, 5.24, 16.17], [-6.64, 7.4, 16.22], [-6.64, 4.94, 18.29], [-6.64, 7.71, 18.34], [-4.98, 7.31, 19.27], [-4.98, 5.43, 19.39], [-4.98, 7.9, 21.04], [-4.98, 9.78, 21.16], [-6.64, 5.24, 22.09], [-6.64, 7.4, 22.13], [-6.62, 4.93, 24.2], [-6.63, 7.7, 24.26], [-4.98, 7.28, 25.2], [-4.98, 5.39, 25.36], [-4.96, 7.89, 26.97], [-4.99, 9.8, 26.98], [-6.7, 5.42, 27.97], [-6.7, 7.61, 28.03], [-3.33, 9.84, 6.56], [-3.33, 2.86, 6.59], [-1.67, 2.43, 7.42], [-1.67, 0.51, 7.57], [-1.67, 2.97, 9.24], [-1.67, 4.84, 9.36], [-3.33, 0.31, 10.26], [-3.33, 2.47, 10.31], [-3.32, 0.0, 12.38], [-3.32, 2.77, 12.43], [-1.66, 2.38, 13.35], [-1.66, 0.5, 13.47], [-1.66, 2.96, 15.12], [-1.66, 4.84, 15.24], [-3.32, 0.31, 16.17], [-3.32, 2.47, 16.22], [-3.32, 0.0, 18.29], [-3.32, 2.77, 18.34], [-1.66, 2.38, 19.27], [-1.66, 0.5, 19.39], [-1.66, 2.96, 21.04], [-1.66, 4.84, 21.16], [-3.32, 0.31, 22.09], [-3.32, 2.47, 22.13], [-3.32, 0.0, 24.2], [-3.33, 2.79, 24.26], [-1.66, 2.36, 25.14], [-1.63, 0.49, 25.26], [-1.7, 2.95, 26.91], [-1.73, 4.84, 26.98], [-3.31, 0.27, 27.83], [-3.29, 2.33, 28.05], [-3.33, 4.9, 6.56], [-3.33, 7.8, 6.59], [-1.67, 7.37, 7.42], [-1.67, 5.45, 7.57], [-1.67, 7.9, 9.24], [-1.67, 9.78, 9.36], [-3.33, 5.24, 10.26], [-3.33, 7.41, 10.31], [-3.32, 4.94, 12.38], [-3.32, 7.71, 12.43], [-1.66, 7.31, 13.35], [-1.66, 5.43, 13.47], [-1.66, 7.9, 15.12], [-1.66, 9.78, 15.24], [-3.32, 5.24, 16.17], [-3.32, 7.4, 16.22], [-3.32, 4.94, 18.29], [-3.32, 7.71, 18.34], [-1.66, 7.31, 19.27], [-1.66, 5.43, 19.39], [-1.66, 7.9, 21.04], [-1.66, 9.78, 21.16], [-3.32, 5.24, 22.09], [-3.32, 7.4, 22.13], [-3.35, 4.94, 24.2], [-3.33, 7.71, 24.26], [-1.67, 7.33, 25.2], [-1.69, 5.46, 25.25], [-1.62, 7.92, 27.01], [-1.6, 9.84, 27.05], [-3.28, 5.32, 28.0], [-3.32, 7.84, 28.12], [-0.01, 9.84, 6.56], [-0.01, 2.86, 6.59], [-8.31, 2.43, 7.42], [-8.31, 0.51, 7.57], [-8.31, 2.97, 9.24], [-8.31, 4.84, 9.36], [-0.0, 0.31, 10.26], [-0.0, 2.47, 10.31], [0.0, 0.0, 12.38], [0.0, 2.77, 12.43], [-8.3, 2.38, 13.35], [-8.3, 0.5, 13.47], [-8.3, 2.96, 15.12], [-8.3, 4.84, 15.24], [0.0, 0.31, 16.17], [0.0, 2.47, 16.22], [0.0, 0.0, 18.29], [0.0, 2.77, 18.34], [-8.3, 2.38, 19.27], [-8.3, 0.5, 19.39], [-8.3, 2.96, 21.04], [-8.3, 4.84, 21.16], [0.0, 0.31, 22.09], [0.0, 2.47, 22.13], [-9.96, 9.85, 24.17], [-9.96, 2.8, 24.25], [-8.29, 2.37, 25.18], [-8.33, 0.49, 25.26], [-8.21, 2.93, 26.98], [-8.24, 4.83, 26.98], [-9.94, 0.5, 28.0], [-0.02, 2.8, 28.03], [-0.01, 4.9, 6.56], [-0.01, 7.8, 6.59], [-8.31, 7.37, 7.42], [-8.31, 5.45, 7.57], [-8.31, 7.9, 9.24], [-8.31, 9.78, 9.36], [-0.0, 5.24, 10.26], [-0.0, 7.41, 10.31], [0.0, 4.94, 12.38], [0.0, 7.71, 12.43], [-8.3, 7.31, 13.35], [-8.3, 5.43, 13.47], [-8.3, 7.9, 15.12], [-8.3, 9.78, 15.24], [0.0, 5.24, 16.17], [0.0, 7.4, 16.22], [0.0, 4.94, 18.29], [0.0, 7.71, 18.34], [-8.3, 7.31, 19.27], [-8.3, 5.43, 19.39], [-8.3, 7.9, 21.04], [-8.3, 9.78, 21.16], [0.0, 5.24, 22.09], [0.0, 7.4, 22.13], [-0.01, 4.95, 24.19], [-0.01, 7.7, 24.25], [-8.31, 7.3, 25.16], [-8.29, 5.42, 25.23], [-8.41, 7.88, 26.94], [-8.37, 9.79, 27.03], [-9.96, 5.1, 27.8], [-9.96, 7.15, 28.05], [-9.16, 2.12, 50.97], [-2.38, 0.8, 50.76], [-9.35, 1.78, 48.31], [-2.18, 1.16, 48.1], [-1.17, 3.13, 45.13], [-0.36, 9.7, 44.89], [-1.36, 2.79, 42.45], [-0.18, 0.16, 42.22], [-9.14, 2.14, 39.37], [-2.35, 0.82, 39.14], [-9.33, 1.81, 36.7], [-2.17, 1.15, 36.47], [-0.76, 3.38, 33.57], [-4.35, 2.13, 33.4], [-1.45, 2.85, 30.45], [-0.01, 0.18, 30.14], [-3.18, 4.09, 50.97], [-6.36, 2.77, 50.76], [-3.37, 3.75, 48.31], [-6.17, 3.13, 48.1], [-5.16, 5.1, 45.13], [-4.34, 1.8, 44.89], [-5.34, 4.77, 42.45], [-4.16, 2.14, 42.22], [-3.17, 4.12, 39.37], [-6.34, 2.79, 39.14], [-3.35, 3.78, 36.7], [-6.16, 3.12, 36.47], [-4.71, 5.03, 33.69], [-8.22, 4.05, 33.18], [-4.99, 5.18, 31.0], [-4.21, 1.74, 30.86], [-7.17, 6.06, 50.97], [-0.38, 4.75, 50.76], [-7.36, 5.72, 48.31], [-0.19, 5.1, 48.1], [-9.14, 7.08, 45.13], [-8.33, 3.78, 44.89], [-9.33, 6.74, 42.45], [-8.15, 4.11, 42.22], [-7.15, 6.09, 39.37], [-0.36, 4.77, 39.14], [-7.33, 5.75, 36.7], [-0.18, 5.1, 36.47], [-8.78, 7.29, 33.43], [-2.09, 5.83, 33.33], [-8.71, 7.16, 30.46], [-7.47, 4.77, 29.92], [-1.19, 8.04, 50.97], [-4.37, 6.72, 50.76], [-1.38, 7.7, 48.31], [-4.17, 7.08, 48.1], [-3.17, 9.05, 45.13], [-2.35, 5.75, 44.89], [-3.35, 8.71, 42.45], [-2.17, 6.09, 42.22], [-1.17, 8.06, 39.37], [-4.34, 6.74, 39.14], [-1.36, 7.73, 36.7], [-4.16, 7.07, 36.47], [-2.54, 8.66, 33.67], [-6.17, 8.09, 33.38], [-3.16, 9.04, 30.95], [-2.45, 5.45, 29.97], [-5.18, 0.14, 50.97], [-8.35, 8.69, 50.76], [-5.36, 9.67, 48.31], [-8.16, 9.05, 48.1], [-7.15, 1.16, 45.13], [-6.34, 7.73, 44.89], [-7.33, 0.82, 42.45], [-6.16, 8.06, 42.22], [-5.16, 0.17, 39.37], [-8.33, 8.71, 39.14], [-5.34, 9.7, 36.7], [-8.15, 9.05, 36.47], [-7.17, 1.52, 33.57], [-0.09, 9.71, 33.45], [-7.18, 1.05, 30.82], [-5.89, 8.39, 30.83]], "largest_force_eV_per_A": 0.035}, "notes_on_the_results": {"warnings": ["The joined cell has rearranged, moving an atom of Sn in SnSe by 1.2 Å, and another search could end elsewhere.", "In the joined cell, through much of the slab of SnSe, some distances between neighbours have changed by about 0.3 Å beyond any strain, so it may no longer have the structure that is named."]}, "run_times": ["structure search with the learned potential PET-MAD and D3 (272 atoms): 586 s on 16 vCPUs (AMD EPYC).", "r²SCAN+rVV10 potentials and edges of a bulk crystal in our DFT code, 2 runs (4 to 8 atoms): 4 to 6 s each on 16 vCPUs (AMD EPYC).", "HSE06 band edges of a bulk crystal in our DFT code, 2 runs (4 to 8 atoms): 5 to 9 s each on 16 vCPUs (AMD EPYC).", "r²SCAN+rVV10 relaxation of a slab in our DFT code, 3 runs (80 to 272 atoms): 104 to 1,582 s each on 16 vCPUs (AMD EPYC).", "r²SCAN+rVV10 single point of a slab in our DFT code, 3 runs (80 to 272 atoms): 57 to 552 s each on 16 vCPUs (AMD EPYC)."]}